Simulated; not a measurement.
{"material": "amorphous Y₄₅Si₃₇Mg₁₈ oxide", "family": "silicate, aluminate and oxynitride glasses", "design": {"Al": 0, "Mg": 18, "Sr": 0, "La": 0, "Y": 45, "Sc": 0, "Ta": 0, "Ti": 0, "nitrogen": 0}, "nominal_atomic_percent": {"Y": 17.34, "Si": 14.26, "Mg": 6.94, "O": 61.46}, "method": "One small cell of this glass, which a learned potential quenched from the melt. r²SCAN in the DFT code relaxed the atoms without spin, in a cell whose volume the potential had set, and HSE06 was run on the result. A gap lies between a cell's highest filled and lowest empty levels at Γ, so tail and defect states count. The formation energy is from the elements' crystals and O₂ and N₂ molecules, with no correction. The quench is many orders of magnitude faster than any real melt's, and the glass has no hydrogen or pores, so a deposited film may be denser or lighter. This composition may crystallise or unmix when it is really melted.", "check_against_measurements": "None of these values has been checked against measurements.", "atoms_in_the_cell": {"Mg": 5, "O": 50, "Si": 12, "Y": 14}, "shows_crystalline_order": false, "formation_energy_ev_per_atom": -3.347, "r2scan_gap_ev": 4.224, "hse06_gap_ev": 5.252, "relaxation": {"converged": true, "steps": 6, "energy_change_ev": -0.094, "largest_force_left_ev_per_angstrom": 0.046}, "structure_from_the_learned_potential": {"cubic_cell_side_angstrom": 10.21, "positions_angstrom": {"Mg": [[4.946, 1.417, 4.654], [4.284, 3.541, 9.716], [9.294, 4.776, 8.839], [7.774, 10.095, 3.169], [2.303, 8.914, 9.361]], "O": [[1.254, 8.768, 1.908], [8.358, 1.166, 6.484], [0.834, 10.12, 5.083], [10.094, 2.955, 2.632], [3.787, 9.274, 0.343], [2.635, 6.409, 5.296], [1.452, 1.117, 1.711], [1.425, 4.748, 7.328], [10.206, 3.02, 8.731], [8.737, 8.81, 7.808], [4.06, 8.754, 5.379], [6.034, 9.188, 7.207], [8.699, 7.122, 2.186], [2.528, 3.043, 9.02], [6.422, 7.386, 0.554], [5.977, 7.218, 4.478], [9.34, 6.271, 7.412], [5.272, 1.941, 0.174], [5.206, 2.471, 2.92], [6.352, 5.754, 6.801], [7.41, 0.758, 9.428], [8.209, 1.749, 3.815], [1.725, 4.196, 4.267], [5.316, 4.814, 1.383], [1.034, 8.112, 7.697], [0.378, 7.049, 3.957], [4.635, 5.645, 8.852], [7.368, 5.031, 9.154], [2.592, 6.238, 2.601], [0.725, 10.07, 9.742], [2.324, 6.908, 9.901], [3.486, 8.663, 7.812], [4.279, 4.685, 3.806], [4.197, 8.492, 2.856], [1.322, 2.125, 6.632], [8.374, 6.22, 4.79], [7.83, 2.491, 1.187], [9.189, 10.042, 1.59], [4.434, 0.847, 6.634], [8.943, 3.627, 5.532], [6.015, 9.951, 4.19], [9.543, 7.419, 9.811], [5.602, 3.442, 8.111], [9.884, 4.868, 0.566], [3.197, 0.826, 3.82], [7.729, 4.283, 2.99], [3.138, 3.411, 1.514], [6.463, 2.659, 5.539], [8.482, 8.732, 4.413], [6.535, 0.139, 1.562]], "Si": [[1.39, 3.188, 7.86], [8.058, 2.309, 5.394], [8.5, 2.912, 2.629], [9.799, 7.615, 8.222], [6.028, 5.009, 8.216], [6.75, 1.411, 0.565], [2.779, 5.415, 4.001], [4.467, 9.442, 6.83], [4.483, 3.794, 2.356], [0.558, 10.062, 1.173], [8.996, 7.352, 3.76], [5.17, 8.571, 4.143]], "Y": [[6.484, 4.946, 4.733], [7.857, 8.91, 0.124], [2.833, 6.494, 7.733], [7.485, 5.543, 1.087], [0.735, 6.667, 1.302], [1.036, 3.051, 0.659], [4.062, 0.578, 1.782], [7.418, 7.755, 6.277], [4.251, 7.212, 0.903], [2.069, 8.614, 4.076], [0.146, 5.28, 5.52], [6.324, 1.429, 7.628], [0.117, 0.216, 7.08], [1.386, 1.886, 4.162]]}}, "structure_relaxed_by_dft": {"cubic_cell_side_angstrom": 10.21, "positions_angstrom": {"Mg": [[4.922, 1.424, 4.65], [4.272, 3.536, 9.74], [9.281, 4.753, 8.849], [7.764, 10.093, 3.162], [2.293, 8.913, 9.356]], "O": [[1.28, 8.775, 1.921], [8.332, 1.154, 6.487], [0.807, 10.108, 5.111], [10.083, 2.936, 2.611], [3.786, 9.265, 0.309], [2.655, 6.4, 5.292], [1.488, 1.118, 1.697], [1.454, 4.734, 7.318], [0.015, 3.013, 8.727], [8.726, 8.798, 7.828], [4.063, 8.751, 5.359], [6.017, 9.184, 7.197], [8.732, 7.099, 2.213], [2.531, 3.022, 9.013], [6.456, 7.414, 0.548], [5.986, 7.233, 4.437], [9.343, 6.261, 7.431], [5.273, 1.932, 0.167], [5.179, 2.463, 2.927], [6.32, 5.761, 6.8], [7.429, 0.796, 9.423], [8.191, 1.744, 3.816], [1.718, 4.198, 4.267], [5.352, 4.833, 1.419], [1.013, 8.121, 7.696], [0.375, 7.057, 4.026], [4.639, 5.653, 8.888], [7.359, 5.048, 9.145], [2.582, 6.229, 2.594], [0.715, 10.059, 9.745], [2.315, 6.909, 9.883], [3.485, 8.664, 7.806], [4.271, 4.676, 3.815], [4.205, 8.514, 2.834], [1.334, 2.107, 6.634], [8.369, 6.21, 4.816], [7.806, 2.5, 1.205], [9.217, 10.037, 1.607], [4.42, 0.84, 6.619], [8.964, 3.592, 5.541], [6.008, 9.965, 4.179], [9.554, 7.429, 9.819], [5.592, 3.451, 8.118], [9.885, 4.864, 0.546], [3.174, 0.804, 3.827], [7.725, 4.289, 3.007], [3.173, 3.457, 1.465], [6.454, 2.681, 5.546], [8.456, 8.715, 4.413], [6.552, 0.13, 1.543]], "Si": [[1.402, 3.178, 7.855], [8.041, 2.299, 5.389], [8.491, 2.916, 2.637], [9.791, 7.61, 8.231], [6.013, 5.015, 8.223], [6.75, 1.415, 0.565], [2.772, 5.413, 3.995], [4.457, 9.436, 6.812], [4.501, 3.8, 2.351], [0.582, 10.063, 1.18], [8.998, 7.338, 3.784], [5.17, 8.586, 4.124]], "Y": [[6.475, 4.968, 4.722], [7.896, 8.944, 0.088], [2.85, 6.489, 7.738], [7.497, 5.564, 1.08], [0.733, 6.665, 1.299], [1.04, 3.058, 0.64], [4.056, 0.549, 1.76], [7.412, 7.769, 6.281], [4.272, 7.231, 0.885], [2.075, 8.616, 4.084], [0.154, 5.271, 5.529], [6.294, 1.434, 7.638], [0.11, 0.233, 7.111], [1.378, 1.86, 4.173]]}}, "run_times": ["a learned potential's quench at 7 K/ps in LAMMPS, 4 melts to a run, 4 runs (397 to 402 atoms): 3,926 to 4,153 s each on 4 vCPUs (AMD EPYC).", "a learned potential's quench of 6 small cells in LAMMPS (80 atoms): 222 s on 4 vCPUs (Intel Xeon).", "r²SCAN relaxation, 6 runs (80 to 81 atoms): 33 to 63 s each on 16 vCPUs (AMD EPYC, Intel Xeon).", "r²SCAN single point, 6 runs (80 to 81 atoms): 6 to 14 s each on 16 vCPUs (AMD EPYC, Intel Xeon).", "HSE06 single point, 6 runs (80 to 81 atoms): 14 to 32 s each on 16 vCPUs (AMD EPYC, Intel Xeon)."]}